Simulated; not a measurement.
{"formula": "K3ScGe2O7", "space_group": "P6_3/mmc", "property": "effective masses", "method": {"name": "r²SCAN without spin–orbit coupling or phonons, as the bare bands' conductivity masses, averaged over each edge's carriers at 300 K", "program": "The DFT code and BoltzTraP2 26.3.1", "known_error": "In our tests against HSE06 with spin–orbit coupling, r²SCAN's mean masses were 8% off for the electrons of 12 semiconductors and 13% off for the holes of nine, which were mostly too light."}, "notes": ["A carrier's mass is the harmonic mean over directions.", "The distance to the next band is the least at one k-point, among the states within 0.1 eV of the edge.", "Values are capped at 50 mₑ. A heavier mass is only rough, and the interpolation's noise can make it far too light.", "The remaining notes are on the crystal's structure and ground state.", "The gap in r²SCAN is typically 20 to 30% too narrow, by our tests."], "values": {"electron_mass_mₑ": 0.56, "electron_masses_by_direction_mₑ": {"in the ab plane": 0.6, "along c": 0.51}, "electron_density_of_states_mass_mₑ": 0.56, "effective_density_of_conduction_states_at_300_K_per_cm3": 1e+19, "conduction_bottom_at": "Γ", "distance_to_the_next_conduction_band_eV": 0.5, "hole_mass_mₑ": 2.4, "hole_masses_by_direction_mₑ": {"in the ab plane": 1.6, "along c": "over 50"}, "hole_density_of_states_mass_mₑ": 4.1, "effective_density_of_valence_states_at_300_K_per_cm3": 2.1e+20, "valence_top_at": "Γ", "distance_to_the_next_valence_band_eV": 0.0}, "structure": {"cell": {"a": 5.767, "c": 14.32}, "sites": [["K", "2b", 0, 0, 0.25], ["K", "4f", "1/3", "2/3", 0.5879], ["Sc", "2a", 0, 0, 0], ["Ge", "4f", "1/3", "2/3", 0.1263], ["O", "2c", "1/3", "2/3", 0.25], ["O", "12k", 0.1676, 0.3352, 0.0897]], "relaxed_in": "r²SCAN", "starting_structure": "a guess, made by putting other elements into another crystal's structure, and relaxing or resizing it with learned potentials"}, "ground_state": {"method": "r²SCAN", "program": "dft", "energy_above_hull_meV_per_atom": 0, "magnetic_order": "none"}, "notes_on_the_results": {"notes": ["Holes, whose edge lies at Γ: 1.62 mₑ in the ab plane and 88 along c, with a harmonic mean of 2.41. Their density-of-states mass, with all bands and valleys, is 4.10 mₑ. Two bands meet at the edge, to within 5 meV."]}, "run_times": {"this_property": ["r²SCAN single point with band energies (26 atoms, 32 k-points, bands at 16 k-points): 29 s on 4 vCPUs (Intel Xeon).", "r²SCAN single point with band energies, 5 runs (26 atoms, 32 k-points): from 6 s (bands at 45 k-points) to 50 s (bands at 320 k-points) on 16 vCPUs, summing to 2.1 min.", "BoltzTraP2, band interpolation and Boltzmann transport (26 atoms, 10 bands, 149 irreducible k-points): 7 s on 4 vCPUs (AMD EPYC).", "Together these used 35 vCPU-minutes."]}}